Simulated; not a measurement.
{"series": "Adsorption of single atoms on hydroxylated hexagonal La₂O₃(0001), with 10.0 OH per nm²", "what_changes": "the element", "about": "These values are gathered from the members' own records, and the series may have further members that aren't given here. A pair of members is compared in the methods that have both. The methods disagree on it if two put it in opposite orders, each by more than any stated margin, and it's otherwise too close to tell if one is within that margin. Signs are counted likewise. A percentage is null where the mean size is within the margin. Agreement between methods doesn't show that they're right.", "quantities": [{"quantity": "adsorption energy, in eV", "methods_and_checks": ["Plane-wave PAW DFT, with one adsorbate in a periodic slab's cell. A learned potential proposed the poses, r²SCAN+rVV10 relaxed the best, and the other functionals took its lowest structure, which they relaxed again on metals and left as it was elsewhere, so another form may be lower in them. Each value is for the lowest structure found in which the adsorbate stays whole, counted from the clean slab and the free adsorbate, and is negative for binding. A member that reacted in every start, or in effect in its lowest structure, is missing. Reactions weren't searched for and no barrier was calculated, so a member with no remark on a lower product may be only metastable too. Members can also differ in their cell, as each one's coverage shows, and unlike surfaces in their slab's thickness and in how fully they're ended."], "members": [{"member": "H", "note": "0.8 per nm²; H bonded to the surface's O at 1.00 Å, reaching below the outermost atoms; counted from a metastable form of the clean slab; on a denser k-mesh than usual; this state may have a partly filled band, so its energy may depend more than usual on the coverage; its class is unchecked against measurements; its own record has a doubt", "r²SCAN+rVV10": -1.09, "rev-vdW-DF2": -1.24, "RPBE-D3": -0.93}, {"member": "N", "note": "0.8 per nm²; N bonded to the surface's La at 2.53 Å, with 1 La–O bond of the slab opened, reaching below the outermost atoms; counted from a metastable form of the clean slab; its class is unchecked against measurements", "r²SCAN+rVV10": -1.94, "rev-vdW-DF2": -2.29, "RPBE-D3": -2.1, "HSE06-D3": -1.98, "ωB97M-V": -1.78}, {"member": "O", "note": "0.8 per nm²; O bonded to the surface's La at 2.23 Å, with 3 La–O bonds of the slab opened, reaching below the outermost atoms; counted from a metastable form of the clean slab; its class is unchecked against measurements", "r²SCAN+rVV10": -1.6, "rev-vdW-DF2": -1.87, "RPBE-D3": -1.45, "HSE06-D3": -0.99, "ωB97M-V": -0.82}, {"member": "F", "note": "0.8 per nm²; F bonded to the surface's La at 2.38 Å, hydrogen-bonded; counted from a metastable form of the clean slab; its class is unchecked against measurements", "r²SCAN+rVV10": -3.49, "rev-vdW-DF2": -3.6, "RPBE-D3": -3.14, "HSE06-D3": -3.17, "ωB97M-V": -3.16}, {"member": "Cl", "note": "0.8 per nm²; Cl bonded to the surface's La at 3.02 Å, hydrogen-bonded; counted from a metastable form of the clean slab; its class is unchecked against measurements", "r²SCAN+rVV10": -2.47, "rev-vdW-DF2": -2.32, "RPBE-D3": -2.08, "HSE06-D3": -2.35, "ωB97M-V": -2.12}], "agreement": {"margin": 0.05, "all methods": {"on_each_member's_sign": {"agree": 5, "disagree": 0}, "on_each_pair's_order": {"agree": 9, "disagree": 0, "too_close_to_tell": 1}}, "rev-vdW-DF2 against r²SCAN+rVV10": {"on_each_member's_sign": {"agree": 5, "disagree": 0}, "on_each_pair's_order": {"agree": 9, "disagree": 0, "too_close_to_tell": 1}, "mean_difference": -0.146, "mean_absolute_difference_as_percent_of_the_mean_size": 9.7, "mean_absolute_difference_in_changes_between_members_as_percent_of_their_mean_size": 20.5}, "RPBE-D3 against r²SCAN+rVV10": {"on_each_member's_sign": {"agree": 5, "disagree": 0}, "on_each_pair's_order": {"agree": 9, "disagree": 0, "too_close_to_tell": 1}, "mean_difference": 0.178, "mean_absolute_difference_as_percent_of_the_mean_size": 11.4, "mean_absolute_difference_in_changes_between_members_as_percent_of_their_mean_size": 22.9}, "HSE06-D3 against r²SCAN+rVV10": {"on_each_member's_sign": {"agree": 4, "disagree": 0}, "on_each_pair's_order": {"agree": 6, "disagree": 0}, "mean_difference": 0.253, "mean_absolute_difference_as_percent_of_the_mean_size": 11.5, "mean_absolute_difference_in_changes_between_members_as_percent_of_their_mean_size": 34.7}, "ωB97M-V against r²SCAN+rVV10": {"on_each_member's_sign": {"agree": 4, "disagree": 0}, "on_each_pair's_order": {"agree": 6, "disagree": 0}, "mean_difference": 0.405, "mean_absolute_difference_as_percent_of_the_mean_size": 17.1, "mean_absolute_difference_in_changes_between_members_as_percent_of_their_mean_size": 30.3}}}]}